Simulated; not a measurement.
{"formula": "Sc2PTe", "space_group": "P6_3/mmc", "property": "Bader charges", "method": {"name": "r²SCAN, with Bader's analysis of the density", "program": "our DFT code", "known_error": "In our tests on over 100 crystals, our DFT code's and VASP's mean charges of an element differed by 0.01 e in the median, and by about 0.3 e at most, in perchlorates, where our DFT code's match a calculation with all the electrons."}, "notes": ["A Bader charge is not an oxidation state: in a salt it's usually smaller, and in an alloy it also counts how the atoms share the space.", "Our own script averages the atoms' charges, and gives any maximum of the density on a bond between two like atoms of a non-metal or metalloid to those atoms.", "Electrons between the atoms, as in an electride, count as an atom's unless the density has a maximum there.", "The values leave out spin–orbit coupling."], "caution": "The crystal's structure or ground state is in some doubt; see the notes after the results.", "structure": {"cell": {"a": 3.899, "c": 13.25}, "sites": [["Sc", "4f", "1/3", "2/3", 0.6039], ["P", "2a", 0, 0, 0], ["Te", "2c", "1/3", "2/3", 0.25]], "relaxed_in": "r²SCAN", "starting_structure": "a guess, made by putting other elements into another crystal's structure, and relaxing or resizing it with learned potentials"}, "values": {"mean_charges_e": {"Sc": 1.63, "P": -1.96, "Te": -1.3}, "mean_basin_volumes_Å3": {"Sc": 11.3, "P": 28.9, "Te": 35.7}}, "ground_state": {"method": "r²SCAN", "program": "our DFT code", "energy_above_hull_meV_per_atom": 0, "magnetic_order": "none"}, "notes_on_the_results": {"notes": ["The remaining notes are on the crystal's structure and ground state.", "Learned potentials relaxed some other structures of this formula and put them higher, and DFT didn't calculate them, so one may still be lower."]}, "run_times": {"this_property": ["Our DFT code, r²SCAN single point with Bader charges (8 atoms, 676 k-points): 15 s on 4 vCPUs (AMD EPYC)."]}}